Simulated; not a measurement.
{"property": "ideal shear strength", "host": "RuGa", "host_structure": "B2", "load": "shear on (1 1 2) along [-1 -1 1]", "series": ["Ideal strengths of B2 RuGa", "The ideal strength of B2 crystals in shear on (1 1 2) along [-1 -1 1]"], "definition": "The crystal's (1 1 2) planes, whose normal is z, are sheared evenly towards [-1 -1 1], which is x, with its atoms and the other five stresses relaxed. The ideal strength is the first peak of the true stress against the engineering strain, along a path that keeps the cell's periodicity and the symmetry that the load leaves. It is an upper bound for a crystal with no defects, and real ones usually fail far below it.", "method": "r²SCAN, PBEsol and RPBE each relaxed the crystal and followed its own path, in VASP 6.6.1 (a patched build), in a cell of 2 atoms with 5,488 k-points and Methfessel–Paxton smearing of 0.2 eV. All values are from plane waves to 600 eV and the PAW datasets Ru_sv_GW and Ga_h. Stresses were corrected for the basis's Pulay stress. An optimiser of ours relaxed whatever the load's symmetry leaves free, until what was left should change the stress by about 1% or 0.02 GPa, though a point, even the peak, can be some 6% high where the crystal is about to give way. The highest point was then nudged, within that symmetry, and relaxed again more tightly. A fall of under 2% or 0.12 GPa isn't counted as a peak. The peak is the highest calculated point, so its strain can be off by half a step, and its stress can be about 2% low. The runs had no spin, and at the highest stress a start from parallel moments found no lower state. r²SCAN's path was tested near its highest stress, and further back if it was unstable there. The test took the phonons by finite displacements (Phonopy), at the 16 wavevectors of a supercell of 32 atoms with 162 k-points, and long waves in every direction from the elastic constants under that stress. It misses instabilities at other wavevectors, and any that has healed by that strain. Wavevectors are in the conventional cell's reciprocal vectors. There is no spin–orbit coupling, zero-point motion or temperature.", "known_errors": "On the cases calculated so far, the main method missed its check against published measurements, most of them taken from abstracts or at second hand: a crystal's lowest limit in shear differed from the stress at an indenter's first pop-in by 38% (1.9 GPa) at the median of 22 crystals, and was the higher in 12, and the order was right in 83% of the pairs whose measurements differ by over 30%. In a sample of cases, a finer k-mesh with less smearing moved most peaks by under 1%, but several metals' by up to 7%. Where a curve pauses, the mesh can also decide whether that pause counts as the first peak, and so change the value severalfold. Single points in a second code, our DFT code, on the same structures gave most peak stresses within 2%, and all over 1 GPa within 6%. A metal's first slope is less certain than its peak. ", "peak_stress_GPa": {"r2SCAN": 13.9, "PBEsol": 12.7, "RPBE": 11.1}, "agreement": "The methods span 2.8 GPa, or 22% of their mean size.", "strain_at_the_peak_percent": {"r2SCAN": 21.0, "PBEsol": 20.4, "RPBE": 21.0}, "how_the_path_ends": {"r2SCAN, PBEsol and RPBE": "The stress passes through a smooth peak."}, "earlier_instability": "In r²SCAN the path becomes unstable at about 15.6% strain and 11.6 GPa, which is 83% of its highest stress, by a soft phonon at q = (0, 0.5, 0.5). Beyond that the crystal would leave this path. It may fail there, or turn into a less symmetric form that carries more, which wasn't followed.", "peak_stress_over_modulus_under_this_load_r2SCAN": 0.161, "unstrained_crystal": {"space_group": "Pm-3m (221)", "conventional_cell_to_which_the_indices_refer": {"r2SCAN": {"a_ang": 2.999}, "PBEsol": {"a_ang": 2.991}, "RPBE": {"a_ang": 3.048}}, "modulus_under_this_load_from_the_elastic_constants_r2SCAN_GPa": 86, "the_same_from_a_parabola_through_the_path's_first_three_points_r2SCAN_GPa": 85, "structure_r2SCAN": {"cell_ang": [[-1.731, 2.12, 1.224], [-1.731, -2.12, 1.224], [1.731, 0.0, 2.449]], "atoms_ang": ["Ru 0.000 0.000 0.000", "Ga -0.866 0.000 2.449"]}}, "path_r2SCAN": {"columns": ["strain_percent", "stress_GPa", "energy_meV_per_atom", "volume_change_percent", "strain_along_z_percent", "the_Ru–Ru_bond_that_stretches_most_ang"], "rows": ["0.0 | 0.0 | 0.0 | 0.0 | 0.0 | 2.999", "1.4 | 1.18 | 0.7 | 0.0 | 0.2 | 3.022", "3.5 | 2.96 | 4.4 | 0.1 | 0.4 | 3.058", "7.0 | 5.89 | 17.4 | 0.2 | 0.9 | 3.118", "10.5 | 8.54 | 38.4 | 0.4 | 1.5 | 3.181", "14.0 | 10.7 | 66.7 | 0.8 | 2.1 | 3.245", "17.5 | 12.6 | 100.9 | 1.1 | 2.6 | 3.309", "21.0 | 13.9 | 139.9 | 1.5 | 3.2 | 3.373", "22.8 | 13.8 | 160.2 | 1.7 | 3.6 | 3.409", "24.5 | 12.9 | 179.2 | 1.9 | 4.1 | 3.449"]}, "tests_of_stability_r2SCAN": {"columns": ["strain_percent", "lowest_phonon", "stiffness_of_the_softest_long_wave_GPa"], "rows": ["14.0 | 1.25 THz at q = (0, 0.5, 0.5) | 57.7", "17.5 | 1.39i THz at q = (0, 0.5, 0.5) | 46.4", "21.0 | 2.59i THz at q = (0, 0.5, 0.5) | 14.6"]}, "path_PBEsol_strain_percent_and_stress_GPa": "0.0 0.0; 1.4 1.21; 3.5 2.97; 7.0 5.73; 10.5 8.18; 14.0 10.3; 17.5 11.9; 19.2 12.5; 20.4 12.7; 21.0 12.7; 21.9 12.4; 22.8 12.0; 24.5 11.3", "path_RPBE_strain_percent_and_stress_GPa": "0.0 0.0; 1.4 1.04; 3.5 2.56; 7.0 4.93; 10.5 7.07; 14.0 8.89; 17.5 10.3; 21.0 11.1; 22.8 10.7; 24.5 10.0", "at_the_highest_stress_r2SCAN": {"space_group": "C2/m (12)", "stresses_xx_yy_zz_yz_xz_xy_GPa_tension_positive": [0.0, 0.0, -0.01, 0.0, 13.9, 0.0], "bonds_in_the_cell_with_their_lengths_unstrained_and_here_ang": ["1 Ru–Ru: 3.00 to 3.37", "1 Ga–Ga: 3.00 to 3.37", "4 Ru–Ga: 2.60 to 2.69", "2 Ru–Ga: 2.60 to 2.58", "2 Ru–Ga: 2.60 to 2.55", "2 Ru–Ru: 3.00 to 2.85", "2 Ga–Ga: 3.00 to 2.85"], "structure": {"cell_ang": [[-1.464, 2.099, 1.263], [-1.464, -2.099, 1.263], [2.235, 0.0, 2.526]], "atoms_ang": ["Ru 0.000 0.000 0.000", "Ga -0.346 0.000 2.526"]}}, "run_times": ["r²SCAN relaxation of the crystal, in VASP (2 atoms): 328 s on 16 vCPUs (AMD EPYC).", "r²SCAN relaxations along the path, in VASP, 2 runs (2 atoms): 1,163 to 1,279 s each on 16 vCPUs (AMD EPYC).", "r²SCAN single point at the peak, and a trial of moments, in VASP (2 atoms): 611 s on 16 vCPUs (AMD EPYC).", "r²SCAN phonons and stiffness of the unstrained crystal, in VASP (32 atoms): 2,862 s on 32 vCPUs (AMD EPYC).", "r²SCAN phonons and stiffness of the strained crystal, in VASP, 3 runs (32 atoms): 16,601 to 25,790 s each on 32 vCPUs (AMD EPYC, Intel Xeon).", "PBEsol relaxation of the crystal, in VASP (2 atoms): 34 s on 16 vCPUs (AMD EPYC).", "PBEsol relaxations along the path, in VASP (2 atoms): 906 s on 16 vCPUs (AMD EPYC).", "RPBE relaxation of the crystal, in VASP (2 atoms): 28 s on 16 vCPUs (AMD EPYC).", "RPBE relaxations along the path, in VASP (2 atoms): 885 s on 16 vCPUs (AMD EPYC)."]}